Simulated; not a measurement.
{"series": "Single impacts of Ar on a rearranged form of amorphous Al₂O₃ with F, along the normal, aimed at a point 0.1 Å from the highest Al atom", "what_changes": "the impact's energy", "about": "These values are gathered from the members' own records, and the series may have further members that aren't given here. A pair of members is compared in the methods that have both. The methods disagree on it if two put it in opposite orders, each by more than any stated margin, and it's otherwise too close to tell if one is within that margin. Signs are counted likewise. A percentage is null where the mean size is within the margin. Agreement between methods doesn't show that they're right.", "quantities": [{"quantity": "the share of its energy that the projectile takes away, in %", "methods_and_checks": ["Each value is from one trajectory of a neutral atom into a slab at rest, by Born–Oppenheimer dynamics in VASP in the functional that is named. It hasn't been checked against measurements. The periodic cells are small, which can change what leaves and the damage. Such cells were tested against much larger ones with Ar, on a learned potential. Where either cell lost an atom off its top, both lost as many in about 70%. The counts of broken bonds differed by 28% of their mean. Bonds are judged by distance."], "members": [{"member": "15 eV", "note": "In r²SCAN: The Ar is reflected, and keeps 0.84 eV (5.6% of its energy). Nothing else leaves within 267 fs. Once relaxed, atoms of the slab that have moved by over 1 Å: 1 Al and 1 F (the deepest began level with the host's top). The furthest move is 2.75 Å. Bonds between its remaining atoms that are broken: 2 Al–F. New ones: 2 Al–F (1.71 to 1.80 Å).", "r²SCAN": 5.6}, {"member": "25 eV", "note": "In r²SCAN: The Ar is reflected, and keeps 1.15 eV (4.6% of its energy). Nothing else leaves within 238 fs. Once relaxed, atoms of the slab that have moved by over 1 Å: 1 Al and 1 F (the deepest began level with the host's top). The furthest move is 2.64 Å. Bonds between its remaining atoms that are broken: 2 Al–F. New ones: 2 Al–F (1.70 to 1.79 Å).", "r²SCAN": 4.6}, {"member": "35 eV", "note": "In r²SCAN: The Ar is reflected, and keeps 1.36 eV (3.9% of its energy). Nothing else leaves within 282 fs. Once relaxed, atoms of the slab that have moved by over 1 Å: 2 Al and 2 F (the deepest began 3.1 Å beneath the host's top). The furthest move is 2.26 Å. Bonds between its remaining atoms that are broken: 2 Al–O and 2 Al–F. New ones: 4 Al–O and 2 Al–F (1.66 to 2.18 Å).", "r²SCAN": 3.9}, {"member": "50 eV", "note": "In r²SCAN: The Ar is reflected, and keeps 1.72 eV (3.4% of its energy). Nothing else leaves within 537 fs. Once relaxed, atoms of the slab that have moved by over 1 Å: 3 Al and 2 F (the deepest began 3.1 Å beneath the host's top). The furthest move is 2.56 Å. Bonds between its remaining atoms that are broken: 3 Al–O and 3 Al–F. New ones: 6 Al–O and 2 Al–F (1.64 to 2.14 Å).", "r²SCAN": 3.4}]}, {"quantity": "the projectile's greatest depth beneath the host's highest atom, in Å", "methods_and_checks": ["Each value is from one trajectory of a neutral atom into a slab at rest, by Born–Oppenheimer dynamics in VASP in the functional that is named. It hasn't been checked against measurements."], "members": [{"member": "15 eV", "r²SCAN": -1.37}, {"member": "25 eV", "r²SCAN": -1.19}, {"member": "35 eV", "r²SCAN": -1.07}, {"member": "50 eV", "r²SCAN": -0.92}]}, {"quantity": "the greatest kinetic energy of any of the slab's atoms, in eV", "methods_and_checks": ["Each value is from one trajectory of a neutral atom into a slab at rest, by Born–Oppenheimer dynamics in VASP in the functional that is named. It hasn't been checked against measurements."], "members": [{"member": "15 eV", "r²SCAN": 7.91}, {"member": "25 eV", "r²SCAN": 12.47}, {"member": "35 eV", "r²SCAN": 16.31}, {"member": "50 eV", "r²SCAN": 20.9}]}, {"quantity": "the potential energy at the step with the greatest force on the projectile, in eV", "methods_and_checks": ["Single points in VASP on structures from one r²SCAN trajectory for each member, counted from the slab at rest and the projectile far away. All the methods share those structures, and what an impact leaves is partly chance, so their agreement doesn't make a jump between members a trend. No such energy has been checked against a measurement."], "members": [{"member": "15 eV", "r²SCAN": 4.2, "r²SCAN+rVV10": 4.11, "PBEsol": 3.94, "RPBE": 4.5}, {"member": "25 eV", "r²SCAN": 6.68, "r²SCAN+rVV10": 6.59, "PBEsol": 6.3, "RPBE": 7.0}, {"member": "35 eV", "r²SCAN": 8.89, "r²SCAN+rVV10": 8.79, "PBEsol": 8.4, "RPBE": 9.19}, {"member": "50 eV", "r²SCAN": 11.63, "r²SCAN+rVV10": 11.46, "PBEsol": 11.24, "RPBE": 12.33}], "agreement": {"margin": 0.2, "all methods": {"on_each_member's_sign": {"agree": 4, "disagree": 0}, "on_each_pair's_order": {"agree": 6, "disagree": 0}}, "r²SCAN+rVV10 against r²SCAN": {"on_each_member's_sign": {"agree": 4, "disagree": 0}, "on_each_pair's_order": {"agree": 6, "disagree": 0}, "mean_difference": -0.113, "mean_absolute_difference_as_percent_of_the_mean_size": 1.4, "mean_absolute_difference_in_changes_between_members_as_percent_of_their_mean_size": 1.0}, "PBEsol against r²SCAN": {"on_each_member's_sign": {"agree": 4, "disagree": 0}, "on_each_pair's_order": {"agree": 6, "disagree": 0}, "mean_difference": -0.38, "mean_absolute_difference_as_percent_of_the_mean_size": 4.8, "mean_absolute_difference_in_changes_between_members_as_percent_of_their_mean_size": 2.9}, "RPBE against r²SCAN": {"on_each_member's_sign": {"agree": 4, "disagree": 0}, "on_each_pair's_order": {"agree": 6, "disagree": 0}, "mean_difference": 0.405, "mean_absolute_difference_as_percent_of_the_mean_size": 5.2, "mean_absolute_difference_in_changes_between_members_as_percent_of_their_mean_size": 5.0}}}, {"quantity": "the lasting energy of the relaxed slab and of all that left it, in eV", "methods_and_checks": ["Single points in VASP on structures from one r²SCAN trajectory for each member, counted from the slab at rest and the projectile far away. All the methods share those structures, and what an impact leaves is partly chance, so their agreement doesn't make a jump between members a trend. No such energy has been checked against a measurement. The periodic cells are small, which can change what leaves and the damage. Such cells were tested against much larger ones with Ar, on a learned potential. Where either cell lost an atom off its top, both lost as many in about 70%. The counts of broken bonds differed by 28% of their mean. Bonds are judged by distance."], "members": [{"member": "15 eV", "r²SCAN": 1.37, "r²SCAN+rVV10": 1.34, "PBEsol": 1.29, "RPBE": 1.37}, {"member": "25 eV", "r²SCAN": 1.4, "r²SCAN+rVV10": 1.4, "PBEsol": 1.28, "RPBE": 1.15}, {"member": "35 eV", "r²SCAN": 1.39, "r²SCAN+rVV10": 1.36, "PBEsol": 1.08, "RPBE": 0.97}, {"member": "50 eV", "r²SCAN": 1.8, "r²SCAN+rVV10": 1.76, "PBEsol": 1.42, "RPBE": 1.39}], "agreement": {"margin": 0.3, "all methods": {"on_each_member's_sign": {"agree": 4, "disagree": 0}, "on_each_pair's_order": {"agree": 1, "disagree": 0, "too_close_to_tell": 5}}, "r²SCAN+rVV10 against r²SCAN": {"on_each_member's_sign": {"agree": 4, "disagree": 0}, "on_each_pair's_order": {"agree": 3, "disagree": 0, "too_close_to_tell": 3}, "mean_difference": -0.025, "mean_absolute_difference_as_percent_of_the_mean_size": 1.7, "mean_absolute_difference_in_changes_between_members_as_percent_of_their_mean_size": null}, "PBEsol against r²SCAN": {"on_each_member's_sign": {"agree": 4, "disagree": 0}, "on_each_pair's_order": {"agree": 1, "disagree": 0, "too_close_to_tell": 5}, "mean_difference": -0.222, "mean_absolute_difference_as_percent_of_the_mean_size": 14.9, "mean_absolute_difference_in_changes_between_members_as_percent_of_their_mean_size": null}, "RPBE against r²SCAN": {"on_each_member's_sign": {"agree": 4, "disagree": 0}, "on_each_pair's_order": {"agree": 1, "disagree": 0, "too_close_to_tell": 5}, "mean_difference": -0.27, "mean_absolute_difference_as_percent_of_the_mean_size": 18.1, "mean_absolute_difference_in_changes_between_members_as_percent_of_their_mean_size": null}}}]}